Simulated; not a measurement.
{"formula": "Ra2CuO2Br", "space_group": "R-3m", "property": "band gap", "method": {"name": "HSE06, without phonons or spin–orbit coupling, but for the values that name the coupling", "program": "dft", "known_error": "In our tests on 80 compounds of Cu or Ag, HSE06 missed the measured gap by 0.35 eV on average, and was usually too narrow."}, "notes": ["The change that spin–orbit coupling makes to the gap is from HSE06 made self-consistent with it.", "Coordinates of k are in the reciprocal axes of the conventional cell.", "The remaining notes are on the crystal's structure and ground state.", "Nearly all the compounds of Ra from which the hull is built are copies of like elements' compounds, so a missing competing phase is likelier than usual."], "values": {"band_gap_eV": 3.5, "gap_type": "indirect", "valence_top_at": "zone-boundary point k = (0.5, 0, 0.5)", "conduction_bottom_at": "Γ", "least_direct_gap_eV": 3.7, "least_direct_gap_at": "zone-boundary point k = (0.5, 0, 0.5)", "band_gap_with_spin_orbit_eV": 3.47, "least_direct_gap_with_spin_orbit_eV": 3.67}, "structure": {"cell": {"a": 4.425, "c": 29.529}, "sites": [["Ra", "6c", 0, 0, 0.2491], ["Cu", "3a", 0, 0, 0], ["O", "6c", 0, 0, 0.0604], ["Br", "3b", 0, 0, 0.5]], "relaxed_in": "r²SCAN+rVV10", "starting_structure": "a guess, made by putting other elements into another crystal's structure, with its cell estimated from like compounds, by learned potentials and a fit to DFT's volumes"}, "ground_state": {"method": "r²SCAN+rVV10", "program": "dft", "energy_above_hull_meV_per_atom": 0, "band_gap_eV": 2.23, "band_gap_with_spin_orbit_eV": 2.22, "magnetic_order": "none"}, "run_times": {"this_property": ["HSE06 single point with band energies, 2 runs (6 atoms): 7 s (25 k-points, bands at 1 k-point) and 14 s (50 k-points, bands at 3 k-points) on 16 vCPUs (Intel Xeon).", "HSE06+SOC single point with band energies (6 atoms, 25 k-points, bands at 1 k-point): 2.7 min on 32 vCPUs (Intel Xeon).", "Together these used 91 vCPU-minutes."]}}